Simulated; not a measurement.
{"property": "how strain changes a point defect's energies", "host": "α-quartz", "formula": "SiO2", "defect": "an interstitial O paired with an interstitial O", "symbol": "O_i–O_i", "method": "Plane-wave PAW DFT, in a supercell of 144 sites with one k-point away from Γ, Gaussian smearing of 0.01 eV and no symmetry, at 0 K and without vibrations, dispersion or spin–orbit coupling. Each charge starts from its own lowest site, structure and spin, which a search of many sites, rebonded shapes and random moves had found in r²SCAN and HSE06, without strain and with an older build. HSE06 relaxed the atoms to 0.005 eV/Å without strain, and to 0.01 at each strain of the series. DD-r²SCAN, r²SCAN and HSEsol each moved the atoms again, without strain. Each method has its own lattice and elastic constants, and its cutoff's middle is 510 eV in HSE06, 570 eV in DD-r²SCAN, 570 eV in r²SCAN and 570 eV in HSEsol. DD-r²SCAN is a dielectric-dependent global hybrid on r²SCAN, whose 41.7% of exact exchange is the inverse of r²SCAN's optical permittivity. G₀W₀ gives only the slope of the host's gap, on r²SCAN's orbitals and lattice and among 4×4×2 k-points, and warned that its gap or screening isn't converged. Each relaxed cell was searched for lower electronic states, with an open shell's net spin held. A strained one starts from the unstrained structure and magnetic order, so another form may come lower under strain. Dipoles come from the stress less the perfect supercell's, averaged over the defect's own symmetry. Charged formation energies have Kumagai and Oba's correction, with r²SCAN's static permittivity and its slope in the strain. Their dipoles take the band edge's own slope, in place of the program's estimated offset.", "known_error": "Against measurements, and as a share of their mean size, HSE06 missed the volumes of 12 dopants in Si, Ge, GaAs and diamond by 20% on average, the pressure shifts of 16 levels in Si, Ge, GaAs and InP by 19%, and the traceless dipoles of 6 defects in Si and diamond by 26%, with every clear sign right. Most of those levels' shifts are largely the band's own. No other host was checked, and so no oxide or nitride.", "definitions": "Strain and stress are positive in tension. The conventional cell's a lies along x and its b in the plane of x and y, and tensors are listed as xx, yy, zz, yz, xz and xy. The elastic dipole is minus the formation energy's slope in the strain, with the atoms' chemical potentials fixed. The relaxation volume is that energy's slope in the pressure, where 1 Å³ is 6.24 meV/GPa. It's the crystal's change of volume at a fixed number of sites. An atom's listed neighbours are only its nearest, and may leave out bonds that are over about a tenth longer. A charged defect's values depend on where its electrons go, and have the Fermi level tied to the valence band's top unless they name the conduction band. Where a strain splits either edge, dipoles and slopes take its mean, while the series takes the highest valence state and the lowest conduction one. Under biaxial strain the crystal is a film on the named plane with a free face, and under uniaxial stress a bar along the named direction with free sides, both by linear elasticity. Slopes are for the printed orientation under each equivalent plane or direction. The series takes at each sign the one that lowers the energy most, as if the defect could turn. Each charge is oriented and turned by itself, so the difference of two charges' printed slopes needn't be a level's. The values hold only for the printed form and its copies under the host's symmetry. Any form on an unlike site or along an unlike bond wasn't strained, though it can lie close in energy and have slopes of the other sign.", "notes": ["In this host relaxation volumes, and the slopes that follow from them, can depend on the supercell's size. In r²SCAN a larger supercell changed 5 of 14 tested states' relaxation volumes in this host by 12 to 26%.", "A charged state's volume from the pressure series' energies is rough in this host. A level that involves a strongly relaxed state can depend on the cell. ", "By the search it can also take the charge -3 and +1, at which it wasn't strained.", "All the methods share a supercell and k-point that needn't have the host's symmetry. Where an unpaired electron has nearly equal orbitals to choose from, that can pick one or turn the dipole.", "DD-r²SCAN has no value for the charge 0, since an atom moved 0.45 Å from HSE06's structure.", "r²SCAN has no value for the charge 0, since an atom moved 0.57 Å from HSE06's structure.", "In HSE06 even the far atoms around the charge 0 moved by a mean 0.11 Å, so its dipole probably depends on the supercell.", "At a biaxial strain of +2% in HSE06, the charge 0 may have changed its form, as an atom moved 0.50 Å."], "host_crystal": {"space_group": "P3_221", "a_b_c_Å": {"HSE06": [4.982, 4.982, 5.467], "DD-r²SCAN": [4.904, 4.904, 5.392], "r²SCAN": [4.919, 4.919, 5.416], "HSEsol": [4.932, 4.932, 5.418]}, "volume_per_atom_Å3": {"HSE06": 13.06, "DD-r²SCAN": 12.48, "r²SCAN": 12.61, "HSEsol": 12.68}, "bulk_modulus_GPa": {"HSE06": 32, "DD-r²SCAN": 36, "r²SCAN": 38, "HSEsol": 31}, "elastic_constants_in_HSE06_GPa": {"C11": 87, "C12": -3, "C13": 7, "C14": 20, "C24": -20, "C33": 94, "C44": 55, "C56": 20, "C66": 45}, "band_gap_eV": {"HSE06": 7.7, "DD-r²SCAN": 10.63, "r²SCAN": 6.61, "HSEsol": 7.73}, "gap_under_pressure_meV_per_GPa": {"HSE06": 105.0, "DD-r²SCAN": 129.0, "r²SCAN": 93.1, "HSEsol": 104.0, "G₀W₀": 77.2}, "dipole_to_add_per_unit_charge_for_the_conduction_band_in_HSE06_eV": [3.5, 3.5, 3.0, 0.0, 0.0, 0.0]}, "states": [{"charge": 0, "net_spin_μB": 2, "structure_in_HSE06": {"point_group_within_0.04_Å": "1", "in_words": "One O lies between the sites, with 2 Si at 1.61 to 1.62 Å. One O lies between the sites, with 1 O at 1.19 Å. A second has the same distances. A site of O, which in the perfect crystal has 2 neighbours at a mean 1.61 Å, is empty, with 1 Si at 1.68 Å and 1 Si at 1.86 Å from its middle. The host's other largest moves are O by 0.58 Å, O by 0.54 Å, O by 0.51 Å and O by 0.42 Å. The largest moments, in μB, are 0.94 on O and 0.92 on O.", "nearest_atoms_Å": ["O -1.24 -0.06 -0.15", "O 1.30 -0.03 -0.57", "O -0.72 0.26 0.87", "Si 0.72 -1.30 -1.38", "Si 1.96 1.01 0.47", "O -2.69 1.91 -0.19", "O -2.95 0.15 1.89", "O 3.07 1.78 -0.38", "O -4.73 1.99 1.38"]}, "Bader_charges_and_volumes_in_HSE06": "O -1.68 e and 16.2 Å³; O -0.02 e and 11.2 Å³; O -0.04 e and 10.5 Å³; the perfect host's O -1.68 e and 18.2 Å³; the perfect host's Si +3.35 e and 2.7 Å³", "elastic_dipole_eV": {"HSE06": [9.4, 8.2, 7.2, 0.8, -5.9, 1.1], "HSEsol": [9.7, 8.4, 7.4, 0.8, -5.4, 1.6]}, "relaxation_volume_Å3": {"HSE06": 41.7, "HSEsol": 44.6}, "slopes_of_the_formation_energy": {"meV_per_%_of_biaxial_strain": {"(0 0 1)": {"HSE06": -165, "HSEsol": -173}}, "meV_per_%_of_strain_under_uniaxial_stress": {"[1 0 0]": {"HSE06": -83, "HSEsol": -81}, "[1 1 0]": {"HSE06": -106, "HSEsol": -109}, "[0 1 0]": {"HSE06": -48, "HSEsol": -40}}}}, {"charge": -1, "net_spin_μB": 1, "structure_in_HSE06": {"point_group_within_0.04_Å": "1", "in_words": "One O lies between the sites, with 2 Si at 1.59 to 1.63 Å. One O lies between the sites, with 1 O at 1.29 Å and 1 Si at 1.98 Å. One O lies between the sites, with 1 O at 1.29 Å. A site of O, which in the perfect crystal has 2 neighbours at a mean 1.61 Å, is empty, with 1 Si at 1.57 Å and 1 Si at 1.77 Å from its middle. The host's other largest moves are O by 0.57 Å, O by 0.40 Å, O by 0.39 Å and O by 0.38 Å. The largest moments, in μB, are 0.48 on O and 0.44 on O.", "nearest_atoms_Å": ["O -0.83 -0.94 0.66", "O 0.49 0.49 -1.04", "O 0.73 0.87 0.17", "Si -1.96 -0.85 -0.46", "Si 0.64 -0.78 1.34", "Si 1.72 1.40 -2.30", "O 0.89 0.46 -3.35", "O 0.54 -2.18 2.25", "O 1.01 2.79 -1.79", "O -3.28 -1.38 0.29"]}, "Bader_charges_and_volumes_in_HSE06": "O -1.68 e and 16.4 Å³; O -0.46 e and 11.5 Å³; O -0.42 e and 11.1 Å³", "elastic_dipole_eV": {"HSE06": [12.0, 5.7, 7.1, 0.8, -0.9, -0.9], "DD-r²SCAN": [13.3, 6.6, 8.2, 0.5, -0.8, -0.4], "r²SCAN": [14.0, 6.7, 8.5, 0.8, -0.7, -0.1], "HSEsol": [12.5, 5.8, 7.4, 1.0, -0.7, -0.5]}, "relaxation_volume_Å3": {"HSE06": 41.9, "DD-r²SCAN": 42.1, "r²SCAN": 41.4, "HSEsol": 44.7}, "relaxation_volume_with_the_Fermi_level_at_the_conduction_band_Å3": {"HSE06": 25.1, "DD-r²SCAN": 21.4, "r²SCAN": 26.5, "HSEsol": 28.1}, "slopes_of_the_formation_energy": {"meV_per_%_of_biaxial_strain": {"(0 0 1)": {"HSE06": -167, "DD-r²SCAN": -186, "r²SCAN": -187, "HSEsol": -174}}, "meV_per_%_of_strain_under_uniaxial_stress": {"[1 0 0]": {"HSE06": -110, "DD-r²SCAN": -115, "r²SCAN": -118, "HSEsol": -111}, "[1 1 0]": {"HSE06": -60, "DD-r²SCAN": -60, "r²SCAN": -60, "HSEsol": -58}, "[0 1 0]": {"HSE06": -70, "DD-r²SCAN": -62, "r²SCAN": -57, "HSEsol": -63}}}}, {"charge": -2, "net_spin_μB": 0, "structure_in_HSE06": {"point_group_within_0.1_Å": "1", "in_words": "One O lies between the sites, with 2 Si at 1.58 to 1.67 Å. One O lies between the sites, with 1 O at 1.44 Å and 1 Si at 1.77 Å. One O lies between the sites, with 1 O at 1.44 Å and 1 Si at 1.75 Å. A site of O, which in the perfect crystal has 2 neighbours at a mean 1.61 Å, is empty, with 1 Si at 1.50 Å and 1 Si at 1.73 Å from its middle. The host's other largest moves are O by 0.60 Å, O by 0.44 Å, O by 0.41 Å and O by 0.31 Å.", "nearest_atoms_Å": ["O -0.85 -0.93 0.66", "O 0.54 0.40 -1.12", "O 0.71 0.86 0.24", "Si 0.67 -0.57 1.24", "Si -1.93 -0.74 -0.48", "Si 1.62 1.35 -2.15", "O 0.90 0.50 -3.39", "O 0.55 -2.00 2.26", "O -3.29 -1.26 0.23", "O -5.61 -0.15 0.35"]}, "Bader_charges_and_volumes_in_HSE06": "O -1.67 e and 16.5 Å³; O -0.86 e and 12.4 Å³; O -0.85 e and 12.2 Å³", "elastic_dipole_eV": {"HSE06": [12.3, 3.2, 5.5, 3.5, -0.4, -1.6], "DD-r²SCAN": [13.8, 4.1, 6.5, 3.9, -0.2, -1.2], "r²SCAN": [13.7, 4.6, 6.8, 3.7, 0.0, -0.7], "HSEsol": [12.4, 3.4, 5.7, 3.6, -0.2, -1.2]}, "relaxation_volume_Å3": {"HSE06": 35.7, "DD-r²SCAN": 36.8, "r²SCAN": 35.9, "HSEsol": 37.7}, "relaxation_volume_with_the_Fermi_level_at_the_conduction_band_Å3": {"HSE06": 2.0, "DD-r²SCAN": -4.5, "r²SCAN": 6.1, "HSEsol": 4.4}, "slopes_of_the_formation_energy": {"meV_per_%_of_biaxial_strain": {"(0 0 1)": {"HSE06": -147, "DD-r²SCAN": -169, "r²SCAN": -168, "HSEsol": -151}}, "meV_per_%_of_strain_under_uniaxial_stress": {"[1 0 0]": {"HSE06": -104, "DD-r²SCAN": -112, "r²SCAN": -110, "HSEsol": -102}, "[1 1 0]": {"HSE06": -40, "DD-r²SCAN": -42, "r²SCAN": -43, "HSEsol": -39}, "[0 1 0]": {"HSE06": -67, "DD-r²SCAN": -63, "r²SCAN": -57, "HSEsol": -61}}}}], "levels": [{"transition": "(0/-1)", "above_the_valence_band_eV": {"HSE06": 4.22, "HSEsol": 4.19}, "growth_of_its_distance_from_the_valence_band_meV_per_GPa": {"HSE06": 2, "HSEsol": 1}, "growth_of_its_distance_from_the_conduction_band_meV_per_GPa": {"HSE06": 104, "HSEsol": 103}}, {"transition": "(-1/-2)", "above_the_valence_band_eV": {"HSE06": 5.23, "DD-r²SCAN": 7.02, "r²SCAN": 4.29, "HSEsol": 5.19}, "growth_of_its_distance_from_the_valence_band_meV_per_GPa": {"HSE06": -39, "DD-r²SCAN": -33, "r²SCAN": -35, "HSEsol": -44}, "growth_of_its_distance_from_the_conduction_band_meV_per_GPa": {"HSE06": 144, "DD-r²SCAN": 162, "r²SCAN": 128, "HSEsol": 148}}], "agreement_of_the_methods": "Each of the defect's volumes and slopes has 2 to 4 methods. Of the 20 that aren't close to zero, they differ on the sign of 1 (the volume of the charge -2 at the conduction band), and their range is a median 9% of the largest size. They agree on the order of the charges' volumes.", "series_in_HSE06": {"hydrostatic_pressure": {"volume_change_%": [-1.5, 0.0, 1.5], "pressure_GPa": [0.52, 0.0, -0.45], "band_gap_eV": [7.754, 7.702, 7.649], "charge_0": {"change_in_formation_energy_meV": [129, 0, -118], "mean_distance_from_O_to_its_2_nearest_Si_Å": [1.611, 1.614, 1.617], "mean_distance_from_O_to_its_1_nearest_O_Å": [1.186, 1.186, 1.186]}, "charge_-1": {"change_in_formation_energy_meV": [131, 0, -126], "mean_distance_from_O_to_its_2_nearest_Si_Å": [1.608, 1.611, 1.613], "mean_distance_from_O_to_its_1_nearest_O_Å": [1.293, 1.293, 1.293]}, "charge_-2": {"change_in_formation_energy_meV": [115, 0, -115], "mean_distance_from_O_to_its_2_nearest_Si_Å": [1.622, 1.623, 1.624], "mean_distance_from_O_to_its_1_nearest_O_Å": [1.44, 1.442, 1.442]}, "(0/-1)_above_the_valence_band_eV": [4.223, 4.221, 4.213], "(-1/-2)_above_the_valence_band_eV": [5.214, 5.23, 5.241]}, "biaxial_strain_on_(0 0 1)": {"strain_%": [-2.0, -1.0, 0.0, 1.0, 2.0], "stress_GPa": [-1.82, -0.88, 0.0, 0.78, 1.53], "volume_change_per_unit_strain": 1.85, "band_gap_eV": [7.834, 7.768, 7.702, 7.633, 7.55], "rise_of_the_valence_top_beyond_its_mean_slope_meV": [-1, -1, 0, 4, 21], "charge_0": {"change_in_formation_energy_meV": [360, 172, 0, -155, -290], "mean_distance_from_O_to_its_2_nearest_Si_Å": [1.608, 1.611, 1.614, 1.618, 1.623], "mean_distance_from_O_to_its_1_nearest_O_Å": [1.185, 1.186, 1.186, 1.186, 1.186]}, "charge_-1": {"change_in_formation_energy_meV": [359, 174, 0, -167, -336], "mean_distance_from_O_to_its_2_nearest_Si_Å": [1.604, 1.608, 1.611, 1.614, 1.618], "mean_distance_from_O_to_its_1_nearest_O_Å": [1.292, 1.293, 1.293, 1.293, 1.294]}, "charge_-2": {"change_in_formation_energy_meV": [320, 156, 0, -156, -334], "mean_distance_from_O_to_its_2_nearest_Si_Å": [1.619, 1.622, 1.623, 1.625, 1.627], "mean_distance_from_O_to_its_1_nearest_O_Å": [1.44, 1.441, 1.442, 1.442, 1.443]}, "(0/-1)_above_the_valence_band_eV": [4.22, 4.222, 4.221, 4.209, 4.176], "(-1/-2)_above_the_valence_band_eV": [5.191, 5.212, 5.23, 5.241, 5.232]}, "uniaxial_stress_along_[1 0 0]_unless_another_is_named": {"strain_%": [-1.0, 0.0, 1.0], "stress_GPa": [-0.8, 0.0, 0.8], "volume_change_per_unit_strain": 0.89, "band_gap_eV": [7.733, 7.702, 7.657], "rise_of_the_valence_top_beyond_its_mean_slope_meV": [0, 0, 13], "charge_0": {"direction": ["[0 1 0]", null, "[1 1 0]"], "change_in_formation_energy_meV": [49, 0, -98], "mean_distance_from_O_to_its_2_nearest_Si_Å": [1.613, 1.614, 1.617], "mean_distance_from_O_to_its_1_nearest_O_Å": [1.186, 1.186, 1.186]}, "charge_-1": {"direction": ["[1 1 0]", null, "[1 0 0]"], "change_in_formation_energy_meV": [64, 0, -120], "mean_distance_from_O_to_its_2_nearest_Si_Å": [1.61, 1.611, 1.614], "mean_distance_from_O_to_its_1_nearest_O_Å": [1.293, 1.293, 1.293]}, "charge_-2": {"direction": ["[1 1 0]", null, "[1 0 0]"], "change_in_formation_energy_meV": [47, 0, -132], "mean_distance_from_O_to_its_2_nearest_Si_Å": [1.624, 1.623, 1.625], "mean_distance_from_O_to_its_1_nearest_O_Å": [1.441, 1.442, 1.442]}, "(0/-1)_above_the_valence_band_eV": [4.236, 4.221, 4.198], "(-1/-2)_above_the_valence_band_eV": [5.213, 5.23, 5.218]}}, "run_times": ["HSE06 relaxation and search for lower states of the perfect supercell, in the DFT code (144 atoms): 24 s on one H200.", "HSE06 relaxation and search for lower states, in the DFT code, 3 runs (146 atoms): 22 to 30 s each on one H200.", "HSE06 relaxations and searches for lower states under strain of the perfect supercell, in the DFT code, 2 runs (144 atoms): 36 to 37 s each on one H100.", "HSE06 relaxations and searches for lower states under strain of the perfect supercell, in the DFT code, 3 runs (144 atoms): 38 to 68 s each on one H200.", "HSE06 relaxations and searches for lower states under strain, in the DFT code, 2 runs (146 atoms): 138 to 140 s each on one H200.", "HSE06 relaxations and searches for lower states under strain, in the DFT code (146 atoms): 182 s on one H100.", "DD-r²SCAN relaxation and search for lower states of the perfect supercell, in the DFT code (144 atoms): 47 s on one H200.", "DD-r²SCAN relaxation and search for lower states, in the DFT code, 3 runs (146 atoms): 37 to 59 s each on one H200.", "r²SCAN relaxation and search for lower states of the perfect supercell, in the DFT code (144 atoms): 97 s on 8 vCPUs (AMD EPYC).", "r²SCAN relaxation and search for lower states, in the DFT code, 3 runs (146 atoms): 84 to 182 s each on 8 vCPUs (AMD EPYC).", "HSEsol relaxation and search for lower states of the perfect supercell, in the DFT code (144 atoms): 46 s on one H200.", "HSEsol relaxation and search for lower states, in the DFT code, 2 runs (146 atoms): 42 to 46 s each on one H200.", "HSEsol relaxation and search for lower states, in the DFT code (146 atoms): 50 s on one H100."]}